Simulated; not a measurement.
{"material": "P4/mmm Sr₂Nb₅O₉(001) on R-3m LiCoO₂(10-14)", "family": "metals on semiconductors and insulators", "design": {"substrate": "LiCoO2", "film": "Sr2Nb5O9", "fit": 1}, "method": "One abrupt interface between two stoichiometric slabs in vacuum, at 0 K, with the film strained to the substrate. Indices are on the axes of each space group's standard setting. Each crystal was relaxed beforehand in r²SCAN+rVV10 in VASP. The learned potential PET-MAD ranked its faces and endings, and with D3 chose the arrangement, and but for magnetic metals and some other magnets set the film's thinning and inner displacements and each slab's far face, which DFT holds as they are. r²SCAN+rVV10 in our DFT code (PAW, 480 eV, dipole correction) relaxed up to 6 Å on each side of the interface, and the same atoms of each slab alone, for up to three pairs of endings. The values are those of the pair with the highest work of separation less the cost of its two cuts, which is the potential's less what the bare slabs gain in DFT. Band edges are those of the unstrained bulk crystals in HSE06, plus any spin–orbit shift from r²SCAN in VASP, lined up by the atoms' potentials in each slab's middle, and followed to the interface along any field there.", "check_against_measurements": {"summary": "The barriers were compared with published measurements on 249 pairs, whatever face was measured and with a pair's two barriers related by its measured gap, and were 0.45 eV off for electrons and 0.53 for holes (root mean square), with the largest misses on wide gaps. Their differences between two substrates under one metal beat predicting none, though for electrons only narrowly without the gaps of over 5 eV, but those between two metals on one substrate didn't: they were 0.44 eV off against 0.38, though 70% of those measured at 0.2 eV or more had the right sign. The works were compared with those of 62 pairs, mostly from liquid drops on ceramics or glass and then raised by 28% (the median by which the solid metals' calculated surface energies exceed their liquids' measured surface tensions), and were 0.76 J/m² too high on average, most of all on nitrides, SiC and diamond, and their differences were worse than predicting none (1.04 against 0.54 J/m²). The dipole is unchecked. Where two metals' barriers were calculated to differ by 0.65 eV or more, the measured difference was typically a third of that, so a ranking of metals is the calculation's, and may not hold in real contacts. The 25 electron barriers that were calculated at 0.6 eV or less, with 1.5 eV or more for holes, were 0.5 eV too low on average. About a fifth of the library was added after this comparison: most of its magnets, ordered alloys and semimetals, every crystal of over 24 atoms, and those with Pr, Nd or a noble gas. Eleven electron barriers with those metals, seven of them Cr's, were then 0.77 eV off, or 0.43 without Cr on BN, which was 2.2 eV too low. Three more were stopped unfinished.", "properties": {"electron barrier": {"bar": "missed, with an error in a change of substrate of 0.63 eV, against a bar of 0.40 and 1.31 for predicting no change", "least_change_taken_as_resolved": "0.65 eV"}, "hole barrier": {"bar": "missed, with an error in a change of substrate of 0.80 eV, against a bar of 0.40 and 1.71 for predicting no change", "least_change_taken_as_resolved": "0.8 eV"}}, "failed": {"a barrier's change between two metals on one substrate": "an error of 0.44 eV, against a bar of 0.40 and 0.38 for predicting no change", "work of separation": "an error in a change of 1.04 J/m², against a bar of 0.45 and 0.54 for predicting no change"}}, "known_limit": "Against measurements of liquid metals on crystals with a gap, this method's works of separation did worse than predicting no change. They are those of ideal, clean faces, and can be many times the measured ones, above all on diamond, SiC and nitrides. Our DFT code often warns that a k-mesh, which is shifted off Γ, lacks the crystal's symmetry. For 107 bulk crystals with that warning, the HSE06 gaps were within 0.1 eV of VASP's. Its effect on the slabs is untested.", "warnings": ["LiCoO₂ is taken to have no magnetic order, and so has no spin here, whether or not r²SCAN would give it a moment.", "Nothing tests how far the two crystals would react in time, or whether this interface could be grown. Other faces, endings or oxygen contents can give very different values."], "substrate": {"formula": "LiCoO2", "space_group": "R-3m", "lattice_lengths_A": [2.803, 2.803, 13.86], "face": "(10-14)", "cells_in_the_ending": 1, "outer_planes_before_relaxing": "LiCoO₂, LiCoO₂ at 2.1 Å", "on_the_relaxed_bare_face": "each element's outermost atom lies at a depth of 0.0 Å for O, 0.0 Å for Li and 0.1 Å for Co", "hse06_gap_eV": 4.25, "r2scan_rvv10_gap_without_spin_orbit_coupling_eV": 1.92, "spin_orbit_coupling_included": false, "bare_ionisation_energy_eV": 6.38, "bare_electron_affinity_eV": 2.13}, "film": {"formula": "Sr2Nb5O9", "space_group": "P4/mmm", "lattice_lengths_A": [4.14, 4.14, 12.001], "face": "(001)", "cells_in_the_ending": 1, "outer_planes_before_relaxing": "NbO₂, Nb₂O at 2.1 Å", "on_the_relaxed_bare_face": "each element's outermost atom lies at a depth of 0.0 Å for O, 0.1 Å for Nb and 6.1 Å for Sr", "note": "The lattice lengths are the unstrained crystal's, and the bare levels the strained film's.", "bare_work_function_eV": 2.5}, "fit": "2 cells of Sr₂Nb₅O₉(001) on 2 of LiCoO₂(10-14), with [1-10] along [1-210], in 31.6 Å² and 104 atoms; the film is strained by −3.6% and −4.2% in the plane and +2.5% along its normal", "values": {"electron_barrier_eV": 1.09, "hole_barrier_eV": 3.16, "work_of_separation_J_per_m2": 1.9, "shortest_distance_across_A": 2.04, "interface_dipole_eV": -0.72}, "standard_errors": {}, "definitions": {"electron_barrier_eV": "The substrate's conduction edge less the Fermi level.", "hole_barrier_eV": "The Fermi level less the substrate's valence edge.", "work_of_separation_J_per_m2": "The energy to part the interface into two relaxed slabs, with the film still strained.", "shortest_distance_across_A": "The shortest distance between an atom of the substrate and one of the film.", "interface_dipole_eV": "How far joining raises the film's levels against the substrate's, from where a common vacuum level puts them."}, "search": ["the learned potential PET-MAD, with D3's dispersion, relaxed 32 placings of 2 pairs of endings, and has a work of separation of 2.06 J/m² for this one", "LiCoO₂ ends, before relaxing and in one cell of its face, in LiCoO₂, LiCoO₂ at 2.1 Å", "Sr₂Nb₅O₉ ends, before relaxing and in one cell of its face, in NbO₂, Nb₂O at 2.1 Å"], "other_endings": ["in the same DFT with Sr₂Nb₅O₉ ending in SrO, NbO₂ at 2.0 Å, which ranks 0.47 J/m² behind: electron barrier 1.46 eV, hole barrier 2.80 eV, dipole −1.22 eV and work of separation 1.42 J/m², with a bare work function of 2.37 eV for Sr₂Nb₅O₉ and O–Li nearest across (its joined cell's furthest atom, of Li, moved 0.50 Å)"], "bonding": "shortest distance across 2.04 Å (O–Co, the film's atom first); contacts within 1.17 times their covalent radii and 0.7 Å of both atoms' shortest: O–Co 6.3 per nm² at 2.04 Å, Nb–O 6.3 per nm² at 2.17–2.26 Å, O–Li 6.3 per nm² at 2.19 Å", "structure": {"cell_A": [[5.606, 0.0, 0.0], [0.0, 5.641, 0.0], [0.0, 0.0, 43.2]], "symbols": "O Li Co O O Li Co O O Li Co O O Li Co O O Li Co O O Li Co O O Li Co O O Li Co O O Li Co O O Li Co O O Li Co O O Li Co O O Li Co O O Li Co O O Li Co O O Li Co O O Li Co O O Li Co O Sr O Nb O O O Sr O O Nb Nb Nb O Nb O O Sr O Nb O O O Sr O O Nb Nb Nb O Nb O O", "substrate_atoms": 72, "positions_from_the_learned_potential_A": [[1.4, 1.71, 7.39], [0.0, 0.21, 7.39], [0.0, 2.95, 7.49], [1.4, 4.27, 7.51], [0.0, 3.08, 9.32], [1.4, 1.5, 9.4], [1.4, 4.37, 9.43], [2.8, 0.01, 9.52], [1.4, 4.44, 11.35], [0.0, 2.92, 11.43], [0.0, 0.1, 11.43], [1.4, 1.4, 11.51], [0.0, 0.2, 13.34], [1.4, 4.32, 13.42], [1.4, 1.5, 13.42], [2.8, 2.8, 13.5], [1.4, 1.59, 15.33], [0.0, 0.07, 15.41], [0.0, 2.89, 15.41], [1.4, 4.19, 15.48], [0.0, 2.98, 17.32], [1.4, 1.46, 17.4], [1.4, 4.28, 17.4], [2.8, 5.58, 17.47], [1.4, 4.37, 19.31], [0.0, 2.84, 19.35], [0.0, 0.03, 19.38], [1.4, 1.33, 19.46], [0.01, 0.11, 21.29], [1.4, 4.22, 21.35], [1.4, 1.41, 21.39], [2.8, 2.69, 21.51], [1.4, 1.48, 23.29], [5.57, 5.53, 23.28], [5.6, 2.8, 23.37], [1.4, 4.11, 23.41], [4.21, 1.71, 7.39], [2.8, 0.21, 7.39], [2.8, 2.95, 7.49], [4.21, 4.27, 7.51], [2.8, 3.08, 9.32], [4.2, 1.5, 9.4], [4.2, 4.37, 9.43], [0.0, 0.01, 9.52], [4.2, 4.44, 11.35], [2.8, 2.92, 11.43], [2.8, 0.1, 11.43], [4.2, 1.4, 11.51], [2.8, 0.2, 13.34], [4.2, 4.32, 13.42], [4.2, 1.5, 13.42], [5.61, 2.8, 13.5], [4.2, 1.59, 15.33], [2.8, 0.07, 15.41], [2.8, 2.89, 15.41], [4.2, 4.19, 15.48], [2.8, 2.98, 17.32], [4.2, 1.46, 17.4], [4.2, 4.28, 17.4], [5.61, 5.58, 17.47], [4.21, 4.37, 19.31], [2.8, 2.84, 19.35], [2.8, 0.03, 19.38], [4.21, 1.33, 19.49], [2.8, 0.11, 21.29], [4.2, 4.22, 21.39], [4.21, 1.4, 21.38], [0.0, 2.69, 21.51], [4.21, 1.46, 23.36], [2.83, 5.53, 23.28], [2.81, 2.8, 23.37], [4.21, 4.07, 23.34], [4.22, 4.18, 35.59], [4.2, 1.34, 35.81], [4.21, 1.35, 33.79], [0.0, 2.76, 33.81], [2.81, 2.76, 33.81], [4.21, 1.34, 31.81], [4.22, 4.18, 31.62], [0.01, 2.76, 29.8], [2.81, 2.76, 29.81], [4.21, 1.35, 29.66], [5.6, 2.76, 27.62], [2.82, 2.75, 27.62], [4.21, 4.17, 27.64], [4.21, 1.33, 25.55], [0.01, 2.76, 25.48], [2.81, 2.76, 25.48], [1.42, 1.36, 35.59], [1.4, 4.16, 35.81], [1.41, 4.17, 33.79], [2.81, 5.58, 33.81], [0.01, 5.58, 33.81], [1.4, 4.17, 31.81], [1.41, 1.36, 31.62], [2.81, 5.58, 29.82], [0.01, 5.58, 29.82], [1.41, 4.17, 29.66], [2.82, 5.59, 27.63], [0.0, 5.59, 27.63], [1.4, 1.35, 27.64], [1.41, 4.19, 25.53], [2.8, 5.59, 25.52], [0.01, 5.58, 25.52]], "relaxed_positions_A": [[1.4, 1.71, 7.39], [0.0, 0.21, 7.39], [0.0, 2.95, 7.49], [1.4, 4.27, 7.51], [0.0, 3.08, 9.32], [1.4, 1.5, 9.4], [1.4, 4.37, 9.43], [2.8, 0.01, 9.52], [1.4, 4.44, 11.35], [0.0, 2.92, 11.43], [0.0, 0.1, 11.43], [1.4, 1.4, 11.51], [0.0, 0.2, 13.34], [1.4, 4.32, 13.42], [1.4, 1.5, 13.42], [2.8, 2.8, 13.5], [1.4, 1.59, 15.33], [0.0, 0.07, 15.41], [0.0, 2.89, 15.41], [1.4, 4.19, 15.48], [0.0, 2.98, 17.32], [1.4, 1.46, 17.4], [1.4, 4.28, 17.4], [2.8, 5.58, 17.47], [1.4, 4.38, 19.31], [0.0, 2.85, 19.38], [0.0, 0.03, 19.38], [1.4, 1.33, 19.46], [0.0, 0.12, 21.29], [1.4, 4.24, 21.38], [1.4, 1.42, 21.39], [2.8, 2.7, 21.49], [1.4, 1.5, 23.26], [5.58, 5.54, 23.34], [5.6, 2.81, 23.37], [1.4, 4.1, 23.43], [4.21, 1.71, 7.39], [2.8, 0.21, 7.39], [2.8, 2.95, 7.49], [4.21, 4.27, 7.51], [2.8, 3.08, 9.32], [4.2, 1.5, 9.4], [4.2, 4.37, 9.43], [0.0, 0.01, 9.52], [4.2, 4.44, 11.35], [2.8, 2.92, 11.43], [2.8, 0.1, 11.43], [4.2, 1.4, 11.51], [2.8, 0.2, 13.34], [4.2, 4.32, 13.42], [4.2, 1.5, 13.42], [5.61, 2.8, 13.5], [4.2, 1.59, 15.33], [2.8, 0.07, 15.41], [2.8, 2.89, 15.41], [4.2, 4.19, 15.48], [2.8, 2.98, 17.32], [4.2, 1.46, 17.4], [4.2, 4.28, 17.4], [5.61, 5.58, 17.47], [4.2, 4.38, 19.31], [2.8, 2.85, 19.38], [2.8, 0.03, 19.38], [4.2, 1.34, 19.48], [2.8, 0.12, 21.29], [4.2, 4.24, 21.39], [4.21, 1.41, 21.38], [0.0, 2.7, 21.49], [4.21, 1.48, 23.34], [2.83, 5.54, 23.34], [2.81, 2.81, 23.37], [4.21, 4.08, 23.32], [4.21, 4.21, 35.58], [4.2, 1.37, 35.81], [4.21, 1.38, 33.79], [0.0, 2.79, 33.8], [2.81, 2.79, 33.8], [4.2, 1.38, 31.8], [4.21, 4.21, 31.61], [0.0, 2.79, 29.78], [2.81, 2.79, 29.78], [4.21, 1.38, 29.68], [5.61, 2.79, 27.57], [2.8, 2.79, 27.57], [4.21, 4.2, 27.76], [4.21, 1.35, 25.6], [0.0, 2.79, 25.42], [2.81, 2.79, 25.42], [1.41, 1.39, 35.58], [1.4, 4.19, 35.81], [1.41, 4.2, 33.79], [2.8, 5.61, 33.8], [0.01, 5.61, 33.8], [1.4, 4.2, 31.8], [1.41, 1.39, 31.61], [2.8, 5.61, 29.82], [0.0, 5.61, 29.82], [1.4, 4.2, 29.69], [2.81, 5.61, 27.62], [0.0, 5.61, 27.62], [1.4, 1.39, 27.76], [1.4, 4.22, 25.59], [2.8, 5.61, 25.52], [0.01, 5.61, 25.52]], "largest_force_eV_per_A": 0.036}, "run_times": ["structure search with the learned potential PET-MAD and D3 (104 atoms): 182 s on 16 vCPUs (AMD EPYC).", "r²SCAN+rVV10 potentials and edges of a bulk crystal in our DFT code (4 atoms): 6 s on 16 vCPUs (AMD EPYC).", "HSE06 band edges of a bulk crystal in our DFT code (4 atoms): 6 s on 16 vCPUs (AMD EPYC).", "r²SCAN+rVV10 relaxation of a slab in our DFT code, 3 runs (32 to 104 atoms): 146 to 2,410 s each on 16 vCPUs (AMD EPYC, Intel Xeon).", "r²SCAN+rVV10 single point of a slab in our DFT code, 3 runs (32 to 104 atoms): 61 to 614 s each on 16 vCPUs (AMD EPYC).", "r²SCAN+rVV10 relaxation of a slab in our DFT code, 2 runs (72 to 104 atoms): 46 to 442 s each on 16 vCPUs (AMD EPYC).", "r²SCAN+rVV10 single point of a slab in our DFT code, 2 runs (72 to 104 atoms): 110 to 190 s each on 16 vCPUs (AMD EPYC)."]}